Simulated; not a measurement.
{"formula": "Ra3CdTa2O9", "space_group": "P-3m1", "property": "effective masses", "method": {"name": "r²SCAN without spin–orbit coupling or phonons, as the bare bands' conductivity masses, averaged over each edge's carriers at 300 K", "program": "The DFT code and BoltzTraP2 26.3.1", "known_error": "In our tests against HSE06 with spin–orbit coupling, r²SCAN's mean masses were 8% off for the electrons of 12 semiconductors and 13% off for the holes of nine, which were mostly too light."}, "notes": ["A carrier's mass is the harmonic mean over directions.", "The distance to the next band is the least at one k-point, among the states within 0.1 eV of the edge.", "Spin–orbit coupling on its heavy atoms can change the masses markedly.", "Coordinates of k are in the reciprocal axes of the conventional cell.", "The remaining notes are on the crystal's structure and ground state.", "Nearly all the compounds of Ra from which the hull is built are copies of like elements' compounds, so a missing competing phase is likelier than usual.", "In a wide-gap oxide of Ti, V, Nb, Ta, Mo or W, the gap in r²SCAN is typically 0 to 15% below the measured edge of absorption, by our tests.", "With spin–orbit coupling a gap in r²SCAN is usually too narrow, so it needn't be nearer the real one than the gap without."], "values": {"electron_mass_mₑ": 1.5, "electron_masses_by_direction_mₑ": {"in the ab plane": 1.1, "along c": 5.5}, "electron_density_of_states_mass_mₑ": 1.7, "effective_density_of_conduction_states_at_300_K_per_cm3": 5.7e+19, "conduction_bottom_at": "Γ", "distance_to_the_next_conduction_band_eV": 0.16, "hole_mass_mₑ": 2.1, "hole_masses_by_direction_mₑ": {"in the ab plane": 2.0, "along c": 2.3}, "hole_density_of_states_mass_mₑ": 12, "effective_density_of_valence_states_at_300_K_per_cm3": 1e+21, "valence_top_at": "near k = (0.15, 0.15, 0)", "distance_to_the_next_valence_band_eV": 0.0}, "structure": {"cell": {"a": 5.954, "c": 7.346}, "sites": [["Ra", "1a", 0, 0, 0], ["Ra", "2d", "1/3", "2/3", 0.3369], ["Cd", "1b", 0, 0, 0.5], ["Ta", "2d", "1/3", "2/3", 0.8323], ["O", "3e", 0.5, 0, 0], ["O", "6i", 0.1781, 0.8219, 0.6873]], "relaxed_in": "r²SCAN", "starting_structure": "a guess, made by putting other elements into another crystal's structure, with its cell estimated from like compounds, by learned potentials and a fit to DFT's volumes"}, "ground_state": {"method": "r²SCAN", "program": "dft", "energy_above_hull_meV_per_atom": 0, "magnetic_order": "none"}, "notes_on_the_results": {"notes": ["The valence band comes within 0.02 eV of its top at A too."]}, "run_times": {"this_property": ["r²SCAN single point with band energies, 2 runs (15 atoms, 48 k-points): 12 s (bands at 2 k-points) and 24 s (bands at 38 k-points) on 4 vCPUs (Intel Xeon).", "r²SCAN single point with band energies, 5 runs (15 atoms, 48 k-points): from 13 s (bands at 320 k-points) to 34 s (bands at 257 k-points) on 16 vCPUs, summing to 2.2 min.", "BoltzTraP2, band interpolation and Boltzmann transport (15 atoms, 10 bands, 746 irreducible k-points): 28 s on 4 vCPUs (AMD EPYC).", "Together these used 39 vCPU-minutes."]}}